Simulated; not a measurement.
{"property": "local vibrational modes of a defect", "host": "4H-SiC", "formula": "SiC", "defect": "P on a site of C paired with vanadium (V, which isn't a vacancy) on a site of Si", "symbol": "P_C–V_Si", "charge": "+2", "space_group_of_the_host": "P6_3mc", "series": ["Local modes of P on a site of C paired with another defect, in 4H-SiC", "Local modes of P_C–V_Si in 4H-SiC, by charge", "Local modes of P_C–V_Si(+2) across hosts"], "method": "Every value is calculated by DFT, and not measured, in the plane-wave PAW program VASP 6.6.1, and is in the meta-GGA r²SCAN unless it's under another method's name. The cell has 96 sites, on the lattice of r²SCAN in our DFT code, with one mean-value k-point, a cutoff of 500 eV and the PAW files C_GW_new, P_GW, Si and V_sv_GW. Its charge has a uniform background, and its forces no correction for that. Each run began with a rough one in PBEsol, from neutral atoms, whose mismatch in charge can set off a BRMIX warning there. The form and spin that it starts from were the lowest at this charge in HSE06, in a search of many sites, shapes and spins in our DFT code, on an earlier build, in which this charge is stable for some Fermi levels. That leaves out states whose carrier spreads into the host's bands. Such a search misses a lower form in about 4% of cases. r²SCAN relaxed that start, and moved the light atom (P#1) by ±0.02 Å along three axes. The other force constants began as the perfect supercell's in r²SCAN, with guessed springs for new bonds. Those that a local mode needs were then calculated, by further moves along it, until at least 95% of it lay along calculated moves. That analysis is by our own code. To compare methods, the screened hybrid HSE06 and the GGAs PBEsol and RPBE were each set to relax the defect in that cell, and to move one light atom there along its stiffest axis. All keep that one lattice. Each method's own would change its values. There is no dispersion term, spin–orbit coupling, temperature or zero-point expansion of the lattice.", "lab_check": "For modes of heavier atoms, r²SCAN passed a check against 45 measured lines in semiconductors, with none in an oxide. It found no mode for one. Its harmonic values of the rest were 2.0% off on average and 9% at worst, and its changes between defects in one host were 8% off, with the right sign in 269 of the 270 that were over 3%. HSE06 was about 2% off, and PBEsol and RPBE 3 to 4% too low. Over both H and heavier atoms, 45 isotope shifts were 4.6% off. Most of the measured lines were read in abstracts, reviews and tables, and no mode in a gap of the host's bands was among them.", "known_error": "In 95 defects in oxides, nitrides and other crystals with wide gaps, a cell of about twice this size changed local modes by 0.5% on average and 2.6% at most, but for one that relaxed otherwise. A 2×2×2 k-mesh changed those of about 120 defects by 0.2% on average and 3% at most. Harder PAW files at 950 eV changed 115 defects' modes by 0.5% on average and 7% at most. Moving every atom changed three defects' by at most 0.2%. A mode near a band's edge can count as local in one cell and not in another, and one can be missed if it's weakly localised, above all in a gap, or if it lies mostly on a displaced neighbour. Under 1,000 cm⁻¹ HSE06's values, which come from its forces, are now and then rough. ", "definitions": "A local mode here lies outside the perfect crystal's phonon bands (over 1% above their top, or in a gap and 2.5% clear of them), and has at least 30% of its kinetic energy on the light atoms and their neighbours. The defect's other atoms may have modes of their own, which are given apart, and only where they were calculated and lie over 2% above the bands. The point group is that of the atoms within about 3 Å of the defect, to 0.05 Å. Modes that it makes degenerate are given as one, at their mean, since the cell's shape and its k-points can split them, and can lower the point group too. Wavenumbers are harmonic unless they're called anharmonic, and are for each element's commonest isotope. Whether a mode shows in infrared absorption or Raman scattering isn't calculated. A light atom's force constants and own wavenumbers are with every other atom held, along its three principal axes, and aren't lines of a spectrum. Its quartiles are those of the wavenumbers among which its kinetic energy along that axis is shared once all atoms move. Inside the host's bands these are rough, since they rest mostly on the perfect crystal's force constants, and are no sharp lines. A small v is a vacancy.", "structure_in_r²SCAN": {"shape": "One P lies on a 4-fold site of C, with 3 Si at 2.18 Å and 1 V at 2.35 Å. One V lies 0.74 Å from a 4-fold site of Si, with 4 C at 1.90 to 2.30 Å, 1 P at 2.35 Å and 3 Si at 2.62 Å. Those two atoms are 2.35 Å apart.", "point_group": "C3v", "atoms_Å": {"P#1": "0.000 0.000 0.000", "Si#2": "-0.001 1.961 0.942", "Si#3": "1.699 -0.981 0.941", "Si#4": "-1.700 -0.981 0.941", "V#5": "-0.001 -0.001 -2.350"}, "largest_force_left_eV/Å": 0.004}, "electrons_in_r²SCAN": {"net_spin_μB": 0, "least_gap_within_one_spin_at_the_k_point_eV": 1.56, "energies_of_other_net_spins_above_it_unrelaxed_eV": {"2 μB": 1.48}}, "top_of_the_host's_phonon_bands_in_r²SCAN": "956 cm⁻¹, from the force constants of a perfect cell of 160 sites. Those lack the long-range field of the longest longitudinal optical waves, which may lie higher, or in a gap. Without that field a gap among the optical bands can also close, and a mode in it then isn't listed.", "local_modes": "In r²SCAN none was found about P#1, whose motion is shared among the host's own modes, or only weakly localised.", "light_atoms_in_r²SCAN": [{"atom": "P#1", "neighbours_Å": {"Si#2": 2.175, "Si#3": 2.176, "Si#4": 2.177, "V#5": 2.35}, "principal_axes": [{"axis": "-0.11 -0.99 -0.03", "force_constant_eV/Å²": 22.8, "own_wavenumber_cm⁻¹": 447, "quartiles_cm⁻¹": [260, 410, 590]}, {"axis": "0.99 -0.11 0.04", "force_constant_eV/Å²": 22.5, "own_wavenumber_cm⁻¹": 445, "quartiles_cm⁻¹": [260, 410, 580]}, {"axis": "-0.04 -0.02 1.00", "force_constant_eV/Å²": 20.2, "own_wavenumber_cm⁻¹": 421, "quartiles_cm⁻¹": [300, 390, 460]}]}], "own_wavenumber_of_P#1_along_its_stiffest_axis": {"by_method_cm⁻¹": {"r²SCAN": 447, "HSE06": 445, "PBEsol": 429, "RPBE": 437}, "methods'_range_as_%_of_their_mean": 4.3}, "bonds_by_method_Å": {"mean from P#1 to Si#2, Si#3 and Si#4": {"r²SCAN": 2.176, "HSE06": 2.18, "PBEsol": 2.186, "RPBE": 2.181}}, "host_crystal": {"primitive_cell_Å": ["3.0779 0.0000 0.0000", "-1.5390 2.6655 0.0000", "0.0000 0.0000 10.0772"], "supercell_matrices": {"96 sites": [[4, 2, 0], [-2, 2, 0], [1, 2, 1]]}}, "run_times": ["r²SCAN relaxation, force constants and local modes, in VASP, in the small cell (96 atoms): 839 s on 16 vCPUs (Intel Xeon).", "HSE06 relaxation and displacements, in VASP, in the small cell, begun again by direct minimisation as density mixing had failed (96 atoms): 3,347 s on 32 vCPUs (Intel Xeon).", "PBEsol relaxation and displacements, in VASP, in the small cell (96 atoms): 227 s on 16 vCPUs (AMD EPYC).", "RPBE relaxation and displacements, in VASP, in the small cell (96 atoms): 268 s on 16 vCPUs (Intel Xeon).", "r²SCAN single point at another spin, in VASP, in the small cell (96 atoms): 230 s on 16 vCPUs (AMD EPYC)."]}